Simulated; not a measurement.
{"series": "Ordered monolayers: R = 1H,1H,2H,2H-perfluorodecyl; bare W(110); 2.36 molecules per nm²", "what_changes": "the head", "about": "These values are gathered from the members' own records, and the series may have further members that aren't given here. A pair of members is compared in the methods that have both. The methods disagree on it if two put it in opposite orders, each by more than any stated margin, and it's otherwise too close to tell if one is within that margin. Signs are counted likewise. A percentage is null where the mean size is within the margin. Agreement between methods doesn't show that they're right.", "quantities": [{"quantity": "the energy of the equation, per molecule, in eV", "methods_and_checks": ["Plane-wave PAW DFT in VASP 6.6.1, at 0 K with no vibrations. rev-vdW-DF2 relaxed the structures, and r²SCAN+rVV10, optB88-vdW and BEEF-vdW are single points on those. These calculations missed our marks against measured monolayers, as their changes of work function are off by 69 to 87%, mostly too negative, and their energies are unchecked. A second, harder search of 55 random layers found a packing over 0.1 eV lower for 3 of them, by up to 0.3 eV (16%). It moved their changes of work function, which depend strongly on the packing, by about 0.14 eV (12%) on average, and by up to 1.6 eV."], "members": [{"member": "R–COOH → RCOO* + ½ H₂", "note": "A carboxylate has bent over, and binds through its carbon too, with two single C–O bonds. Its dipole is unlike the upright form's.", "rev-vdW-DF2": -2.84, "r²SCAN+rVV10": -3.15, "optB88-vdW": -3.28, "BEEF-vdW": -2.45}, {"member": "R–C≡CH → RCC* + ½ H₂", "rev-vdW-DF2": -4.45, "r²SCAN+rVV10": -4.96, "optB88-vdW": -4.65, "BEEF-vdW": -4.18}, {"member": "R–NH₂ → RNH₂*", "rev-vdW-DF2": -1.92, "r²SCAN+rVV10": -2.2, "optB88-vdW": -2.37, "BEEF-vdW": -1.68}, {"member": "R–OH → RO* + ½ H₂", "rev-vdW-DF2": -2.25, "r²SCAN+rVV10": -2.49, "optB88-vdW": -2.73, "BEEF-vdW": -2.1}, {"member": "R–PO(OH)₂ → RPO₃* + H₂", "rev-vdW-DF2": -3.88, "r²SCAN+rVV10": -4.19, "optB88-vdW": -4.43, "BEEF-vdW": -3.71}, {"member": "R–PO(OH)₂ → RPO₃H* + ½ H₂", "rev-vdW-DF2": -3.15, "r²SCAN+rVV10": -3.42, "optB88-vdW": -3.64, "BEEF-vdW": -2.85}, {"member": "R–SH → RS* + ½ H₂", "rev-vdW-DF2": -3.14, "r²SCAN+rVV10": -3.47, "optB88-vdW": -3.48, "BEEF-vdW": -3.03}, {"member": "R–SO₃H → RSO₃* + ½ H₂", "rev-vdW-DF2": -3.01, "r²SCAN+rVV10": -3.35, "optB88-vdW": -3.52, "BEEF-vdW": -2.81}], "agreement": {"margin": 0.1, "all methods": {"on_each_member's_sign": {"agree": 8, "disagree": 0}, "on_each_pair's_order": {"agree": 25, "disagree": 1, "too_close_to_tell": 2}}, "r²SCAN+rVV10 against rev-vdW-DF2": {"on_each_member's_sign": {"agree": 8, "disagree": 0}, "on_each_pair's_order": {"agree": 26, "disagree": 0, "too_close_to_tell": 2}, "mean_difference": -0.324, "mean_absolute_difference_as_percent_of_the_mean_size": 10.5, "mean_absolute_difference_in_changes_between_members_as_percent_of_their_mean_size": 8.9}, "optB88-vdW against rev-vdW-DF2": {"on_each_member's_sign": {"agree": 8, "disagree": 0}, "on_each_pair's_order": {"agree": 26, "disagree": 0, "too_close_to_tell": 2}, "mean_difference": -0.433, "mean_absolute_difference_as_percent_of_the_mean_size": 14.0, "mean_absolute_difference_in_changes_between_members_as_percent_of_their_mean_size": 12.9}, "BEEF-vdW against rev-vdW-DF2": {"on_each_member's_sign": {"agree": 8, "disagree": 0}, "on_each_pair's_order": {"agree": 26, "disagree": 0, "too_close_to_tell": 2}, "mean_difference": 0.229, "mean_absolute_difference_as_percent_of_the_mean_size": 7.4, "mean_absolute_difference_in_changes_between_members_as_percent_of_their_mean_size": 11.3}}}, {"quantity": "the change of work function, in eV", "methods_and_checks": ["Plane-wave PAW DFT in VASP 6.6.1, at 0 K with no vibrations. rev-vdW-DF2 relaxed the structures, and r²SCAN+rVV10, optB88-vdW and BEEF-vdW are single points on those. These calculations missed our marks against measured monolayers, as their changes of work function are off by 69 to 87%, mostly too negative, and their energies are unchecked. A second, harder search of 55 random layers found a packing over 0.1 eV lower for 3 of them, by up to 0.3 eV (16%). It moved their changes of work function, which depend strongly on the packing, by about 0.14 eV (12%) on average, and by up to 1.6 eV."], "members": [{"member": "R–COOH → RCOO* + ½ H₂", "note": "A carboxylate has bent over, and binds through its carbon too, with two single C–O bonds. Its dipole is unlike the upright form's.", "rev-vdW-DF2": -0.09, "r²SCAN+rVV10": -0.2, "optB88-vdW": -0.05, "BEEF-vdW": 0.0}, {"member": "R–C≡CH → RCC* + ½ H₂", "rev-vdW-DF2": -0.07, "r²SCAN+rVV10": -0.16, "optB88-vdW": -0.03, "BEEF-vdW": 0.02}, {"member": "R–NH₂ → RNH₂*", "rev-vdW-DF2": -1.29, "r²SCAN+rVV10": -1.39, "optB88-vdW": -1.28, "BEEF-vdW": -1.24}, {"member": "R–OH → RO* + ½ H₂", "rev-vdW-DF2": -0.87, "r²SCAN+rVV10": -0.94, "optB88-vdW": -0.86, "BEEF-vdW": -0.8}, {"member": "R–PO(OH)₂ → RPO₃* + H₂", "rev-vdW-DF2": -0.66, "r²SCAN+rVV10": -0.75, "optB88-vdW": -0.61, "BEEF-vdW": -0.55}, {"member": "R–PO(OH)₂ → RPO₃H* + ½ H₂", "rev-vdW-DF2": -1.88, "r²SCAN+rVV10": -2.01, "optB88-vdW": -1.87, "BEEF-vdW": -1.79}, {"member": "R–SH → RS* + ½ H₂", "rev-vdW-DF2": -0.25, "r²SCAN+rVV10": -0.36, "optB88-vdW": -0.21, "BEEF-vdW": -0.16}, {"member": "R–SO₃H → RSO₃* + ½ H₂", "rev-vdW-DF2": -1.74, "r²SCAN+rVV10": -1.87, "optB88-vdW": -1.72, "BEEF-vdW": -1.64}], "agreement": {"margin": 0.3, "all methods": {"on_each_member's_sign": {"agree": 5, "disagree": 0, "too_close_to_tell": 3}, "on_each_pair's_order": {"agree": 23, "disagree": 0, "too_close_to_tell": 5}}, "r²SCAN+rVV10 against rev-vdW-DF2": {"on_each_member's_sign": {"agree": 5, "disagree": 0, "too_close_to_tell": 3}, "on_each_pair's_order": {"agree": 23, "disagree": 0, "too_close_to_tell": 5}, "mean_difference": -0.104, "mean_absolute_difference_as_percent_of_the_mean_size": 12.1, "mean_absolute_difference_in_changes_between_members_as_percent_of_their_mean_size": 2.8}, "optB88-vdW against rev-vdW-DF2": {"on_each_member's_sign": {"agree": 5, "disagree": 0, "too_close_to_tell": 3}, "on_each_pair's_order": {"agree": 23, "disagree": 0, "too_close_to_tell": 5}, "mean_difference": 0.0275, "mean_absolute_difference_as_percent_of_the_mean_size": 3.2, "mean_absolute_difference_in_changes_between_members_as_percent_of_their_mean_size": 2.2}, "BEEF-vdW against rev-vdW-DF2": {"on_each_member's_sign": {"agree": 5, "disagree": 0, "too_close_to_tell": 3}, "on_each_pair's_order": {"agree": 23, "disagree": 0, "too_close_to_tell": 5}, "mean_difference": 0.0862, "mean_absolute_difference_as_percent_of_the_mean_size": 10.1, "mean_absolute_difference_in_changes_between_members_as_percent_of_their_mean_size": 2.4}}}]}